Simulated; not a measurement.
{"subject": "Segregation of Rh to the Σ17 (530)[001] symmetric tilt boundary of Mo (bcc)", "series": ["Guests at the Σ17 (530)[001] symmetric tilt boundary of Mo (bcc), in which the guest changes", "Rh at the grain boundaries of Mo (bcc), in which the boundary changes", "Rh at the Σ17 (530)[001] symmetric tilt boundary of bcc metals, in which the host changes"], "method": "Plane-wave PAW r²SCAN in our DFT code, at a cutoff of 450 eV, with no spin–orbit coupling, zero-point energy or entropy. The periodic cell has 144 sites and one guest for every 0.87 nm² of the boundary, 9.5 Å from its images. Its size is fixed, and its second boundary, whose atoms are held, is 13.2 Å away. The learned potential PET-MAD proposed forms at the boundary from 22 starts. r²SCAN relaxed 6 of those forms, mostly the likeliest to be lowest. The perfect crystal, in a cell of 128 sites, was searched likewise. The starts had the guest both on sites and in holes, and an atom that it replaces goes to the perfect crystal. A guest beside a vacancy wasn't tried, and a large one may lie lower there. Relaxations ran to 0.015 eV/Å, looser than the program's default, on 4 k-points with a Gaussian smearing of 0.25 eV. Each energy is a single point on 25 k-points, at a smearing of 0.15 eV, with a search for lower electronic states, extrapolated to no smearing. In those the program solves a few k-points and interpolates to the rest, which isn't its default, and the search's trials take a coarser mesh. The other cells' meshes are about as dense. The other methods are such single points on r²SCAN's lowest structures, scaled to their own volume of Mo: PBEsol (360 eV, lengths × 0.9932) and RPBE (360 eV, lengths × 1.008). Neighbours are an element's atoms up to 1.25 times as far as its nearest. A segregation energy is a form's energy less that of the guest's lowest form in the perfect crystal, so a negative one means that the boundary binds it. Whether the guest would dissolve or precipitate isn't tested.", "known_errors": "In our tests on 14 cases in metals, twice the area moved the lowest segregation energy by 0.04 eV on average (6% of the mean size, and at most 0.20 eV), and the change in the work of separation by 0.05 eV on average (5% of the mean size, and at most 0.39 eV). Harder searches on other potentials found a form over 0.05 eV lower, in the bulk or at the boundary, in none of 40 random cases, and on the faces in 1 of 40.", "lab_check": "This sort missed its lab check, of segregation energies in metals. Differences between guests' enthalpies in one metal were off by 0.43 eV, or 139% of their measured size. The median of three of our higher-energy boundaries stood for a polycrystal. Ours is the lowest site's energy at 0 K, while a measurement is made hot, and averages over many sites.", "clean_boundary": {"method": "r²SCAN", "crystal": "bcc", "sigma": 17, "disorientation_deg": 28.07, "energy_J_m2": 2.053, "excess_volume_A": 0.22, "work_of_separation_J_m2": 4.55, "roomiest_hole_radius_A": 2.0, "roomiest_hole_radius_in_the_bulk_A": 1.76, "repeat_in_coincidence_cells": 1, "found_by": "A search of 2,924 trials on interatomic potentials, ranked by the learned PET-MAD, varied the grains' slide, the boundary's number of atoms and its repeat, at the crystal's composition. r²SCAN relaxed the lowest candidates, and this is the lowest of those that ended soundly, or the simplest that ties with it."}, "in_the_perfect_crystal": [{"form": "in place of Mo", "r²SCAN": {"site_without_the_guest": {"neighbours": "14 Mo at a mean 2.91 Å", "Voronoi_volume_A3": 15.6}, "guest_to_neighbours_A": {"Mo": [2.76, 2.76, 2.76, 2.76, 2.76, 2.76, 2.76, 2.77, 3.1, 3.1, 3.1, 3.1, 3.11, 3.11]}, "guest_Voronoi_volume_A3": 15.9, "largest_move_of_the_host_A": 0.05, "guest_Bader_charge_e": -0.96}}], "at_the_boundary": [{"form": "in place of Mo, 0.5 Å from the plane", "such_places_per_nm2": 6.91, "r²SCAN": {"site_without_the_guest": {"neighbours": "8 Mo at a mean 2.73 Å", "Voronoi_volume_A3": 15.9}, "guest_to_neighbours_A": {"Mo": [2.48, 2.49, 2.69, 2.69, 2.83, 2.85, 2.94, 2.99, 3.01, 3.07, 3.08]}, "guest_Voronoi_volume_A3": 16.0, "largest_move_of_the_host_A": 0.27, "guest_Bader_charge_e": -1.03, "segregation_energy_eV": -1.37}}, {"form": "in place of Mo, 1.6 Å from the plane (the tightest site)", "such_places_per_nm2": 6.91, "r²SCAN": {"site_without_the_guest": {"neighbours": "8 Mo at a mean 2.71 Å", "Voronoi_volume_A3": 15.4}, "guest_to_neighbours_A": {"Mo": [2.47, 2.52, 2.68, 2.72, 2.79, 2.84, 2.89, 2.92, 3.03, 3.07]}, "guest_Voronoi_volume_A3": 15.9, "largest_move_of_the_host_A": 0.47, "guest_Bader_charge_e": -1.02, "segregation_energy_eV": -0.91}}, {"form": "in place of Mo, 1.9 Å from the plane", "such_places_per_nm2": 6.91, "r²SCAN": {"site_without_the_guest": {"neighbours": "14 Mo at a mean 2.96 Å", "Voronoi_volume_A3": 16.7}, "guest_to_neighbours_A": {"Mo": [2.67, 2.69, 2.78, 2.82, 2.83, 2.87, 2.87, 2.87, 3.06, 3.15, 3.17, 3.24, 3.29, 3.3]}, "guest_Voronoi_volume_A3": 17.0, "largest_move_of_the_host_A": 0.19, "guest_Bader_charge_e": -0.87, "segregation_energy_eV": -0.75}}, {"form": "in place of Mo, 0.7 Å from the plane (the roomiest site)", "such_places_per_nm2": 6.91, "r²SCAN": {"site_without_the_guest": {"neighbours": "13 Mo at a mean 2.99 Å", "Voronoi_volume_A3": 17.6}, "guest_off_that_site_A": 0.32, "guest_to_neighbours_A": {"Mo": [2.69, 2.7, 2.76, 2.76, 2.77, 2.79, 2.92, 2.92, 2.97, 3.18, 3.25, 3.29]}, "guest_Voronoi_volume_A3": 17.2, "largest_move_of_the_host_A": 0.17, "guest_Bader_charge_e": -0.86, "segregation_energy_eV": -0.71}}, {"form": "in place of Mo, 3.0 Å from the plane", "such_places_per_nm2": 6.91, "r²SCAN": {"site_without_the_guest": {"neighbours": "14 Mo at a mean 2.93 Å", "Voronoi_volume_A3": 16.2}, "guest_to_neighbours_A": {"Mo": [2.69, 2.75, 2.78, 2.82, 2.83, 2.85, 2.91, 2.94, 2.94, 3.1, 3.13, 3.18, 3.22, 3.25]}, "guest_Voronoi_volume_A3": 16.9, "largest_move_of_the_host_A": 0.37, "guest_Bader_charge_e": -0.89, "segregation_energy_eV": -0.6}}, {"form": "in place of Mo, 2.6 Å from the plane", "such_places_per_nm2": 6.91, "r²SCAN": {"site_without_the_guest": {"neighbours": "12 Mo at a mean 2.85 Å", "Voronoi_volume_A3": 15.5}, "guest_to_neighbours_A": {"Mo": [2.5, 2.56, 2.63, 2.68, 2.68, 2.76, 2.9, 2.95, 3.02, 3.09, 3.12]}, "guest_Voronoi_volume_A3": 15.4, "largest_move_of_the_host_A": 0.49, "guest_Bader_charge_e": -1.03, "segregation_energy_eV": -0.48}}], "lowest_form": {"segregation_energy_eV": {"r²SCAN": -1.37, "PBEsol": -1.25, "RPBE": -1.23}, "agreement": "The methods agree on the sign. In r²SCAN, PBEsol and RPBE the boundary binds the guest. They span 0.14 eV, or 10% of the largest.", "second_code": "On the same structures and the relaxations' k-points, VASP's r²SCAN differs from our DFT code's by -0.006 eV, or 0.4% of the value."}, "cohesion": {"method": "The cell is parted at the weakest cut that was found for the clean boundary (others may be as weak) by 13 Å of vacuum, with a dipole correction, and relaxed. The change in the work of separation is the guest's energy on the faces less that in its lowest form at the boundary (Rice and Wang's measure), so a positive one strengthens it and a negative one embrittles it. This is ideal brittle parting, with no plasticity, and it matters only as far as the guest gathers there. r²SCAN relaxed 3 of the potential's forms on the faces.", "lab_check": "This sort passed its lab check, of the sign of a guest's effect on cohesion in metals. Most of those measurements are loose, and the size of the change is unchecked.", "with_the_guest_in_its_lowest_form_on_or_just_under_either_face": {"form": "in place of Mo, in the outermost plane of a face", "r²SCAN": {"site_without_the_guest": {"neighbours": "7 Mo at a mean 2.79 Å"}, "guest_to_neighbours_A": {"Mo": [2.59, 2.6, 2.64, 2.65, 2.84, 3.1, 3.11, 3.15]}, "largest_move_of_the_host_A": 0.08, "guest_Bader_charge_e": -0.83, "change_in_work_function_eV": 0.02, "segregation_energy_eV": -1.49}, "change_in_work_of_separation_eV_per_guest": {"r²SCAN": -0.12, "PBEsol": -0.15, "RPBE": -0.23}, "at_this_coverage": {"r²SCAN": {"J_m2": -0.02, "percent_of_the_clean_work": -0.5}}, "agreement": "The methods agree on the sign. In r²SCAN, PBEsol and RPBE it lowers the work of separation of the boundary. They span 0.11 eV, or 48% of the largest."}, "with_the_guest_left_where_that_cut_finds_it": "the same form"}, "structure": {"about": "The lowest form at the boundary, relaxed in r²SCAN, in Å, from the guest outwards. The boundary is normal to z.", "cell": [[9.452, 0.0, 0.0], [4.726, 9.186, 0.0], [0.0, 0.0, 26.369]], "atoms": "Rh 0.00 0.00 0.00; Mo -1.31 0.39 2.07; Mo 1.30 0.55 -2.05; Mo 1.61 -2.15 0.11; Mo -1.65 -2.12 -0.15; Mo -1.86 0.53 -2.07; Mo 1.86 0.38 2.12; Mo 0.59 2.57 1.30; Mo -0.30 -1.63 -2.48; Mo -0.51 2.65 -1.33; Mo 0.31 -1.77 2.48; Mo 3.08 0.08 0.00; Mo -3.18 0.11 0.01; Mo -2.56 2.60 1.31; Mo 2.64 2.69 -1.37; Mo 2.83 -1.63 -2.49; Mo -2.83 -1.77 2.48; Mo 0.36 0.93 4.15; Mo -0.36 1.09 -4.14; Mo -0.57 -4.34 -1.07; Mo -3.47 -1.64 -2.50; Mo 0.62 -4.43 1.07; Mo 3.47 -1.78 2.50; Mo 3.75 2.57 1.28; Mo -1.13 3.07 3.61; Mo 4.45 0.54 -2.05; Mo -4.46 0.37 2.10; Mo 1.21 -1.07 -4.69; Mo 1.17 3.23 -3.62; Mo 1.16 -3.75 -3.10; Mo -1.20 -1.25 4.70; Mo -2.77 0.93 4.16; Mo 2.79 1.10 -4.16; Mo 2.01 3.06 3.60; Mo -1.13 -3.92 3.12; Mo -1.94 -1.07 -4.70; Mo -4.76 -2.10 -0.05; Mo -2.54 -4.44 1.08; Mo -1.97 3.22 -3.61; Mo 1.95 -1.25 4.71; Mo -1.99 -3.75 -3.10; Mo 2.02 -3.91 3.12; Mo 3.53 0.93 4.18; Mo -3.52 1.09 -4.16; Mo -3.71 -4.36 -1.07; Mo -0.38 -3.22 -5.24; Mo 0.40 -3.41 5.24; Mo 4.32 3.23 -3.62; Mo -4.35 -1.26 4.70; Mo 5.79 2.69 -1.36; Mo -4.28 -3.92 3.11; Mo -1.18 1.45 6.33; Mo 1.20 1.65 -6.33; Mo 2.77 -3.22 -5.24; Mo 1.97 1.45 6.33; Mo -1.95 1.65 -6.32; Mo 0.40 3.61 5.77; Mo -2.75 -3.41 5.24; Mo -0.37 -0.52 -6.85; Mo 0.39 -0.71 6.85; Mo -0.38 3.80 -5.76; Mo 5.16 3.06 3.60; Mo -5.09 -1.07 -4.69; Mo -5.14 -3.76 -3.10; Mo -3.53 -3.22 -5.25; Mo -5.69 -4.44 1.07; Mo -2.75 3.61 5.77; Mo 2.77 -0.52 -6.85; Mo -2.75 -0.71 6.85; Mo 2.77 3.81 -5.77; Mo 3.56 3.61 5.78; Mo -3.53 -0.51 -6.85; Mo 3.55 -0.71 6.86; Mo 4.35 1.65 -6.32; Mo 1.19 -2.67 -7.41; Mo -1.17 -2.88 7.41; Mo -1.96 -2.67 -7.41; Mo 1.98 -2.88 7.41; Mo -6.85 -4.36 -1.08; Mo 5.12 1.45 6.33; Mo -5.90 -3.41 5.24; Mo 0.40 1.98 8.49; Mo -0.36 2.22 -8.46; Mo -1.17 4.14 7.93; Mo -4.32 -2.88 7.41; Mo 1.22 0.02 -9.00; Mo 5.92 3.80 -5.77; Mo -1.18 -0.18 9.02; Mo 1.19 4.36 -7.94; Mo -2.76 1.98 8.49; Mo 1.98 4.14 7.93; Mo 2.79 2.22 -8.46; Mo -1.93 0.02 -9.00; Mo 1.97 -0.18 9.02; Mo -1.96 4.36 -7.94; Mo -5.11 -2.67 -7.40; Mo 3.55 1.98 8.49; Mo -3.51 2.22 -8.46; Mo -0.44 -2.09 -9.60; Mo 0.43 -2.33 9.55; Mo 4.37 0.02 -9.00; Mo -4.33 -0.18 9.02; Mo 4.34 4.36 -7.94; Mo 2.71 -2.09 -9.60; Mo -2.72 -2.33 9.55; Mo 5.13 4.14 7.93; Mo -3.59 -2.09 -9.60; Mo 1.12 -4.29 -10.06; Mo -1.24 2.52 10.68; Mo -0.24 0.62 -11.04; Mo -1.14 -4.53 10.07; Mo -2.03 -4.29 -10.06; Mo 1.30 2.76 -10.70; Mo 1.92 2.53 10.68; Mo 0.33 0.33 11.14; Mo -1.85 2.76 -10.70; Mo 2.01 -4.54 10.07; Mo 2.91 0.62 -11.04; Mo -5.87 -2.33 9.55; Mo -2.82 0.33 11.14; Mo -3.39 0.62 -11.04; Mo 3.48 0.33 11.14; Mo -4.29 -4.54 10.08; Mo 4.45 2.76 -10.70; Mo -1.07 -1.83 11.78; Mo 5.07 2.53 10.68; Mo -5.18 -4.29 -10.06; Mo 2.08 -1.83 11.78; Mo 0.88 -1.61 -12.00; Mo -2.27 -1.61 -12.00; Mo -4.22 -1.83 11.78; Mo -0.64 -3.82 -12.12; Mo 0.55 -3.97 12.12; Mo 2.51 -3.82 -12.12; Mo -2.60 -3.97 12.12; Mo -5.42 -1.61 -12.00; Mo -3.79 -3.82 -12.12; Mo -1.43 0.77 -13.17; Mo 1.72 0.77 -13.17; Mo 0.09 2.98 13.08; Mo -3.06 2.98 13.08; Mo 3.25 2.98 13.08; Mo -5.75 -3.97 12.12; Mo 4.87 0.77 -13.17"}, "run_times": ["relaxations with the learned potential PET-MAD, which propose the guest's sites, 3 runs (128 to 144 atoms): 95 to 121 s each on 16 vCPUs (AMD EPYC, Intel Xeon).", "r²SCAN relaxation in our DFT code, 14 runs (128 to 144 atoms): 177 to 1,463 s each on 8 vCPUs (AMD EPYC, AMD EPYC 9755, Intel Xeon).", "r²SCAN single point, with a search for lower electronic states, in our DFT code, 3 runs (128 to 144 atoms): 340 to 1,396 s each on 16 vCPUs (AMD EPYC).", "PBEsol stresses of the perfect crystal, for its lattice, in our DFT code (1 atoms): 5 s on 16 vCPUs (AMD EPYC).", "PBEsol single point, with a search for lower electronic states, in our DFT code, 2 runs (128 to 144 atoms): 243 to 487 s each on 16 vCPUs (AMD EPYC, Intel Xeon).", "PBEsol single point, with a search for lower electronic states, in our DFT code (128 atoms): 25 s on one H200.", "RPBE stresses of the perfect crystal, for its lattice, in our DFT code (1 atoms): 4 s on 16 vCPUs (AMD EPYC).", "RPBE single point, with a search for lower electronic states, in our DFT code (128 atoms): 309 s on 16 vCPUs (Intel Xeon).", "RPBE single point, with a search for lower electronic states, in our DFT code (128 atoms): 15 s on one H200.", "r²SCAN single point, with a search for lower electronic states, in our DFT code, 8 runs (144 to 145 atoms): 53 to 92 s each on one H100.", "PBEsol single point, with a search for lower electronic states, in our DFT code, 3 runs (144 atoms): 24 to 42 s each on one H100.", "RPBE single point, with a search for lower electronic states, in our DFT code, 4 runs (144 atoms): 24 to 46 s each on one H100.", "r²SCAN relaxation in our DFT code, in which at least one calculation stopped for want of memory: 581 s on 8 vCPUs (AMD EPYC).", "r²SCAN relaxation in our DFT code (144 atoms): 20 s on one H200.", "r²SCAN relaxation in our DFT code, 3 runs (144 to 145 atoms): 470 to 556 s each on 16 vCPUs (AMD EPYC 9755, Intel Xeon).", "r²SCAN relaxation in our DFT code (144 atoms): 17 s on one H100.", "r²SCAN single point, with a search for lower electronic states, in our DFT code (144 atoms): 78 s on one H200."]}